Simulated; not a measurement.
{"material": "P4/mmm TaRu(101) on Fmmm Rb₂P₃(011)", "family": "metals on semiconductors and insulators", "design": {"substrate": "Rb2P3", "film": "TaRu", "fit": 1}, "method": "One abrupt interface between two stoichiometric slabs in vacuum, at 0 K, with the film strained to the substrate. Indices are on the axes of each space group's standard setting. Each crystal was relaxed beforehand in r²SCAN+rVV10 in VASP. The learned potential PET-MAD ranked its faces and endings, and with D3 chose the arrangement, and but for magnetic metals and some other magnets set the film's thinning and inner displacements and each slab's far face, which DFT holds as they are. r²SCAN+rVV10 in our DFT code (PAW, 480 eV, dipole correction) relaxed up to 6 Å on each side of the interface, and the same atoms of each slab alone, for up to three pairs of endings. The values are those of the pair with the highest work of separation less the cost of its two cuts, which is the potential's less what the bare slabs gain in DFT. Band edges are those of the unstrained bulk crystals in HSE06, plus any spin–orbit shift from r²SCAN in VASP, lined up by the atoms' potentials in each slab's middle, and followed to the interface along any field there.", "check_against_measurements": {"summary": "The barriers were compared with published measurements on 249 pairs, whatever face was measured and with a pair's two barriers related by its measured gap, and were 0.45 eV off for electrons and 0.53 for holes (root mean square), with the largest misses on wide gaps. Their differences between two substrates under one metal beat predicting none, though for electrons only narrowly without the gaps of over 5 eV, but those between two metals on one substrate didn't: they were 0.44 eV off against 0.38, though 70% of those measured at 0.2 eV or more had the right sign. The works were compared with those of 62 pairs, mostly from liquid drops on ceramics or glass and then raised by 28% (the median by which the solid metals' calculated surface energies exceed their liquids' measured surface tensions), and were 0.76 J/m² too high on average, most of all on nitrides, SiC and diamond, and their differences were worse than predicting none (1.04 against 0.54 J/m²). The dipole is unchecked. Where two metals' barriers were calculated to differ by 0.65 eV or more, the measured difference was typically a third of that, so a ranking of metals is the calculation's, and may not hold in real contacts. The 25 electron barriers that were calculated at 0.6 eV or less, with 1.5 eV or more for holes, were 0.5 eV too low on average. About a fifth of the library was added after this comparison: most of its magnets, ordered alloys and semimetals, every crystal of over 24 atoms, and those with Pr, Nd or a noble gas. Eleven electron barriers with those metals, seven of them Cr's, were then 0.77 eV off, or 0.43 without Cr on BN, which was 2.2 eV too low. Three more were stopped unfinished.", "properties": {"electron barrier": {"bar": "missed, with an error in a change of substrate of 0.63 eV, against a bar of 0.40 and 1.31 for predicting no change", "least_change_taken_as_resolved": "0.65 eV"}, "hole barrier": {"bar": "missed, with an error in a change of substrate of 0.80 eV, against a bar of 0.40 and 1.71 for predicting no change", "least_change_taken_as_resolved": "0.8 eV"}}, "failed": {"a barrier's change between two metals on one substrate": "an error of 0.44 eV, against a bar of 0.40 and 0.38 for predicting no change", "work of separation": "an error in a change of 1.04 J/m², against a bar of 0.45 and 0.54 for predicting no change"}}, "known_limit": "Against measurements of liquid metals on crystals with a gap, this method's works of separation did worse than predicting no change. They are those of ideal, clean faces, and can be many times the measured ones, above all on diamond, SiC and nitrides.", "warnings": ["Nothing tests how far the two crystals would react in time, or whether this interface could be grown. Other faces, endings or oxygen contents can give very different values."], "caution": "Some of these results are doubtful; see the notes after them.", "substrate": {"formula": "Rb2P3", "space_group": "Fmmm", "lattice_lengths_A": [8.96, 9.588, 14.57], "face": "(011)", "cells_in_the_ending": 1, "outer_planes_before_relaxing": "Rb, P at 0.6 Å, P₂ at 1.2 Å, Rb₂ at 1.7 Å", "on_the_relaxed_bare_face": "each element's outermost atom lies at a depth of 0.0 Å for Rb and 0.7 Å for P", "hse06_gap_eV": 1.36, "r2scan_rvv10_gap_without_spin_orbit_coupling_eV": 0.94, "spin_orbit_coupling_included": true, "bare_ionisation_energy_eV": 2.54, "bare_electron_affinity_eV": 1.18}, "film": {"formula": "TaRu", "space_group": "P4/mmm", "lattice_lengths_A": [3.042, 3.042, 3.378], "face": "(101)", "cells_in_the_ending": 1, "outer_planes_before_relaxing": "TaRu, TaRu at 2.3 Å", "on_the_relaxed_bare_face": "each element's outermost atom lies at a depth of 0.0 Å for Ta and 0.3 Å for Ru", "note": "The lattice lengths are the unstrained crystal's, and the bare levels the strained film's.", "bare_work_function_eV": 4.75}, "fit": "6 cells of TaRu(101) on 1 of Rb₂P₃(011), with [10-1] along [01-1], in 78.1 Å² and 132 atoms; the film is strained by −1.8% and −4.1% in the plane and +3.3% along its normal", "values": {"electron_barrier_eV": 1.12, "hole_barrier_eV": 0.23, "work_of_separation_J_per_m2": 1.88, "shortest_distance_across_A": 2.39, "interface_dipole_eV": 2.45}, "standard_errors": {}, "definitions": {"electron_barrier_eV": "The substrate's conduction edge less the Fermi level.", "hole_barrier_eV": "The Fermi level less the substrate's valence edge.", "work_of_separation_J_per_m2": "The energy to part the interface into two relaxed slabs, with the film still strained.", "shortest_distance_across_A": "The shortest distance between an atom of the substrate and one of the film.", "interface_dipole_eV": "How far joining raises the film's levels against the substrate's, from where a common vacuum level puts them."}, "search": ["the learned potential PET-MAD, with D3's dispersion, relaxed 32 placings of 2 pairs of endings, and has a work of separation of 1.95 J/m² for this one", "Rb₂P₃ ends, before relaxing and in one cell of its face, in Rb, P at 0.6 Å, P₂ at 1.2 Å, Rb₂ at 1.7 Å", "TaRu ends, before relaxing and in one cell of its face, in TaRu, TaRu at 2.3 Å"], "other_endings": ["in the same DFT with Rb₂P₃ ending in Rb, P at 1.1 Å, P₂ at 1.7 Å, Rb₂ at 2.3 Å, which ranks 0.17 J/m² behind: electron barrier 1.01 eV, hole barrier 0.35 eV, dipole +2.67 eV and work of separation 1.68 J/m², with a bare ionisation energy of 2.43 eV for Rb₂P₃ and Ru–P nearest across (its joined cell's furthest atom, of Rb, moved 3.76 Å; less sure, for a rearranged joined cell and the start of a reaction or of mixing)"], "bonding": "shortest distance across 2.39 Å (Ru–P, the film's atom first); contacts within 1.17 times their covalent radii and 0.7 Å of both atoms' shortest: Ru–P 5.1 per nm² at 2.39–2.45 Å, Ta–P 7.7 per nm² at 2.44–2.57 Å, Ru–Rb 1.3 per nm² at 3.28 Å, Ta–Rb 5.1 per nm² at 3.71–3.96 Å", "structure": {"cell_A": [[8.721, 0.0, 0.0], [0.0, 8.96, 0.0], [0.0, 0.0, 50.4]], "symbols": "Rb P P P Rb Rb P P P Rb Rb P P P Rb Rb P P P Rb Rb P P P Rb Rb P P P Rb Rb P P P Rb Rb P P P Rb Rb P P P Rb Rb P P P Rb Rb P P P Rb Rb P P P Rb Ta Ru Ta Ru Ta Ru Ta Ru Ta Ru Ta Ru Ta Ru Ta Ru Ta Ru Ta Ru Ta Ru Ta Ru Ta Ru Ta Ru Ta Ru Ta Ru Ta Ru Ta Ru Ta Ru Ta Ru Ta Ru Ta Ru Ta Ru Ta Ru Ta Ru Ta Ru Ta Ru Ta Ru Ta Ru Ta Ru Ta Ru Ta Ru Ta Ru Ta Ru Ta Ru Ta Ru", "substrate_atoms": 60, "positions_from_the_learned_potential_A": [[4.99, 4.49, 6.81], [2.52, 8.96, 7.57], [3.44, 1.82, 8.14], [3.43, 7.13, 8.15], [0.04, 2.09, 8.85], [0.03, 6.87, 8.84], [5.36, 7.11, 9.08], [5.37, 1.84, 9.06], [6.16, 8.95, 9.87], [3.33, 4.48, 10.47], [3.03, 0.0, 11.02], [0.03, 4.48, 11.44], [0.91, 6.34, 12.12], [0.9, 2.63, 12.13], [6.18, 6.72, 12.69], [6.18, 2.24, 12.69], [2.72, 2.63, 13.28], [2.72, 6.33, 13.28], [3.63, 4.48, 13.88], [0.67, 0.0, 14.44], [0.34, 4.48, 14.95], [6.1, 8.96, 15.51], [7.01, 1.85, 16.11], [7.01, 7.11, 16.11], [3.55, 2.24, 16.7], [3.55, 6.72, 16.7], [0.08, 7.11, 17.29], [0.08, 1.85, 17.29], [0.99, 0.0, 17.88], [6.75, 4.48, 18.45], [6.42, 0.0, 18.95], [3.47, 4.48, 19.51], [4.37, 6.33, 20.11], [4.37, 2.63, 20.11], [0.91, 6.72, 20.7], [0.91, 2.24, 20.7], [6.17, 2.63, 21.29], [6.17, 6.33, 21.29], [7.08, 4.48, 21.89], [4.12, 0.0, 22.45], [3.79, 4.48, 22.96], [0.83, 8.96, 23.52], [1.74, 1.85, 24.11], [1.74, 7.11, 24.11], [7.0, 2.24, 24.7], [7.0, 6.72, 24.7], [3.5, 7.11, 25.33], [3.5, 1.84, 25.33], [4.43, 8.96, 25.93], [1.65, 4.48, 26.72], [1.36, 8.96, 27.54], [6.81, 4.48, 27.16], [7.85, 6.26, 27.82], [7.86, 2.7, 27.82], [4.51, 6.52, 28.53], [4.51, 2.44, 28.54], [8.2, 2.76, 29.94], [8.2, 6.22, 29.94], [2.71, 4.49, 30.22], [6.69, 0.0, 28.93], [1.87, 1.5, 43.59], [4.05, 3.0, 43.31], [4.06, 1.5, 41.2], [1.87, 3.0, 41.24], [1.96, 1.5, 38.88], [4.14, 3.0, 38.88], [4.71, 1.51, 36.6], [2.53, 3.0, 36.43], [2.55, 1.48, 34.26], [4.78, 3.01, 34.22], [4.73, 1.47, 31.98], [2.6, 2.99, 32.11], [6.23, 1.5, 43.59], [8.41, 3.0, 43.31], [8.42, 1.5, 41.2], [6.23, 3.0, 41.24], [6.32, 1.5, 38.88], [8.5, 3.0, 38.88], [0.33, 1.52, 36.58], [6.9, 3.01, 36.39], [6.97, 1.51, 34.17], [0.39, 3.0, 34.12], [0.44, 1.46, 31.77], [6.84, 2.97, 31.93], [1.87, 4.49, 43.59], [4.05, 5.98, 43.31], [4.06, 4.49, 41.2], [1.87, 5.98, 41.24], [1.96, 4.49, 38.88], [4.14, 5.98, 38.88], [4.71, 4.49, 36.59], [2.53, 5.98, 36.43], [2.56, 4.49, 34.21], [4.78, 5.97, 34.22], [4.75, 4.49, 31.78], [2.6, 5.99, 32.11], [6.23, 4.49, 43.59], [8.41, 5.98, 43.31], [8.42, 4.49, 41.2], [6.23, 5.98, 41.24], [6.32, 4.49, 38.88], [8.5, 5.98, 38.88], [0.34, 4.49, 36.56], [6.9, 5.97, 36.39], [6.98, 4.49, 34.09], [0.39, 5.98, 34.12], [0.45, 4.49, 31.44], [6.84, 6.01, 31.93], [1.87, 7.48, 43.59], [4.05, 0.01, 43.31], [4.06, 7.48, 41.2], [1.87, 0.01, 41.24], [1.96, 7.48, 38.88], [4.14, 0.01, 38.88], [4.71, 7.47, 36.6], [2.53, 0.01, 36.47], [2.55, 7.49, 34.26], [4.75, 0.01, 34.27], [4.73, 7.5, 31.98], [2.58, 0.01, 32.08], [6.23, 7.48, 43.59], [8.41, 0.01, 43.31], [8.42, 7.48, 41.2], [6.23, 0.01, 41.24], [6.32, 7.48, 38.88], [8.5, 0.01, 38.88], [0.33, 7.46, 36.58], [6.89, 0.01, 36.41], [6.97, 7.47, 34.17], [0.41, 0.01, 34.24], [0.44, 7.52, 31.76], [6.93, 0.01, 32.13]], "relaxed_positions_A": [[4.99, 4.49, 6.81], [2.52, 8.96, 7.57], [3.44, 1.82, 8.14], [3.43, 7.13, 8.15], [0.04, 2.09, 8.85], [0.03, 6.87, 8.84], [5.36, 7.11, 9.08], [5.37, 1.84, 9.06], [6.16, 8.95, 9.87], [3.33, 4.48, 10.47], [3.03, 0.0, 11.02], [0.03, 4.48, 11.44], [0.91, 6.34, 12.12], [0.9, 2.63, 12.13], [6.18, 6.72, 12.69], [6.18, 2.24, 12.69], [2.72, 2.63, 13.28], [2.72, 6.33, 13.28], [3.63, 4.48, 13.88], [0.67, 0.0, 14.44], [0.34, 4.48, 14.95], [6.1, 8.96, 15.51], [7.01, 1.85, 16.11], [7.01, 7.11, 16.11], [3.55, 2.24, 16.7], [3.55, 6.72, 16.7], [0.08, 7.11, 17.29], [0.08, 1.85, 17.29], [0.99, 0.0, 17.88], [6.75, 4.48, 18.45], [6.42, 0.0, 18.95], [3.47, 4.48, 19.51], [4.37, 6.33, 20.11], [4.37, 2.63, 20.11], [0.91, 6.72, 20.7], [0.91, 2.24, 20.7], [6.17, 2.63, 21.29], [6.17, 6.33, 21.29], [7.08, 4.48, 21.89], [4.12, 0.0, 22.45], [3.79, 4.48, 22.96], [0.83, 8.96, 23.52], [1.74, 1.85, 24.11], [1.74, 7.11, 24.11], [7.0, 2.24, 24.7], [7.0, 6.72, 24.7], [3.53, 7.1, 25.3], [3.53, 1.86, 25.3], [4.47, 8.96, 25.89], [1.59, 4.48, 26.57], [1.28, 8.96, 27.14], [6.8, 4.48, 27.27], [7.9, 6.25, 27.89], [7.9, 2.71, 27.89], [4.46, 6.52, 28.48], [4.46, 2.44, 28.48], [8.21, 2.79, 30.04], [8.21, 6.17, 30.04], [2.72, 4.48, 30.34], [6.72, 0.0, 28.96], [2.01, 1.49, 43.69], [4.18, 2.99, 43.42], [4.19, 1.49, 41.31], [2.01, 2.99, 41.35], [2.1, 1.49, 38.99], [4.28, 2.99, 38.99], [4.75, 1.5, 36.72], [2.59, 2.99, 36.55], [2.58, 1.48, 34.38], [4.8, 3.0, 34.3], [4.73, 1.46, 32.05], [2.62, 3.01, 32.23], [6.37, 1.49, 43.69], [8.54, 2.99, 43.42], [8.55, 1.49, 41.31], [6.37, 2.99, 41.35], [6.46, 1.49, 38.99], [8.64, 2.99, 38.99], [0.36, 1.5, 36.7], [6.95, 3.0, 36.45], [6.99, 1.5, 34.27], [0.44, 2.98, 34.25], [0.46, 1.48, 31.85], [6.82, 2.94, 32.05], [2.01, 4.48, 43.69], [4.18, 5.98, 43.42], [4.19, 4.48, 41.31], [2.01, 5.98, 41.35], [2.1, 4.48, 38.99], [4.28, 5.97, 38.99], [4.76, 4.48, 36.7], [2.59, 5.97, 36.55], [2.58, 4.48, 34.37], [4.8, 5.96, 34.3], [4.79, 4.48, 31.88], [2.62, 5.95, 32.23], [6.37, 4.48, 43.69], [8.54, 5.98, 43.42], [8.55, 4.48, 41.31], [6.37, 5.98, 41.35], [6.46, 4.48, 38.99], [8.64, 5.97, 38.99], [0.35, 4.48, 36.68], [6.95, 5.96, 36.45], [7.02, 4.48, 34.16], [0.44, 5.98, 34.25], [0.47, 4.48, 31.56], [6.82, 6.02, 32.05], [2.01, 7.47, 43.69], [4.18, 0.0, 43.42], [4.19, 7.47, 41.31], [2.01, 0.0, 41.35], [2.1, 7.47, 38.99], [4.28, -0.0, 38.99], [4.75, 7.46, 36.72], [2.59, -0.0, 36.57], [2.58, 7.48, 34.38], [4.77, -0.0, 34.34], [4.73, 7.5, 32.05], [2.58, -0.0, 32.2], [6.37, 7.47, 43.69], [8.54, 0.0, 43.42], [8.55, 7.47, 41.31], [6.37, 0.0, 41.35], [6.46, 7.47, 38.99], [8.64, -0.0, 38.99], [0.36, 7.46, 36.7], [6.94, -0.0, 36.49], [6.99, 7.46, 34.27], [0.44, -0.0, 34.34], [0.46, 7.48, 31.85], [6.95, -0.0, 32.23]], "largest_force_eV_per_A": 0.068}, "notes_on_the_results": {"warnings": ["The joined cell has rearranged, moving an atom of Rb in Rb₂P₃ by 1.7 Å, and another search could end elsewhere.", "The crystals have begun to react or mix, and the values include that. These atoms have lost at least half of their shortest bonds to their own crystal, and are bonded to the other: 2 P of Rb₂P₃ (from P to Ta) and 1 P of Rb₂P₃ (from P to Ru)."]}, "run_times": ["structure search with the learned potential PET-MAD and D3 (132 atoms): 466 s on 16 vCPUs (AMD EPYC).", "r²SCAN+rVV10 potentials and edges of a bulk crystal in our DFT code (10 atoms): 9 s on 16 vCPUs (Intel Xeon).", "HSE06 band edges of a bulk crystal in our DFT code (10 atoms): 11 s on 16 vCPUs (AMD EPYC).", "r²SCAN+rVV10 relaxation of a slab in our DFT code, 5 runs (60 to 132 atoms): 41 to 816 s each on 16 vCPUs (AMD EPYC, Intel Xeon).", "r²SCAN+rVV10 single point of a slab in our DFT code, 4 runs (60 to 132 atoms): 47 to 309 s each on 16 vCPUs (AMD EPYC).", "r²SCAN+rVV10 single point of a slab in our DFT code (132 atoms): 206 s on 60 vCPUs (Intel Xeon)."]}